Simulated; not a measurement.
{"reaction": "RhCl(PF3)2 + SiH2Cl2 → Rh(SiH2Cl)Cl2(PF3)2", "what": "Oxidative addition in the gas: the metal inserts into the Si–Cl bond of SiH2Cl2.", "about": "One reaction of two uncharged molecules in the gas. The first is a precursor for atomic layer or chemical vapour deposition, a fragment of one or the product of its earlier exchanges, and the other a co-reactant, etchant, by-product or radical that it may meet. Such reactions run where doses overlap, and are only analogues of those on a surface. The reaction was listed by rule, so the same pair may react faster in another way, and its molecules may never have been made. Each is taken as a monomer, though some, such as BH3 and many of Al's, dimerise. Formulas show which atoms are joined, and no multiple bonds.", "method": {"program": "PySCF 2.15.1, in Gaussian basis sets with density fitting. Elements beyond Kr have scalar-relativistic core potentials, and lighter ones no relativity.", "search": "The learned potential OrbMol-v2 searched each molecule's shapes, conformers and spins. It sought the path from random guesses with the bonds half made, and by drawing the free molecules together, and followed each saddle down on both sides. Isomers of one complex are taken to interconvert freely.", "structures": "The lowest few forms of each molecule and the lowest path's saddles were relaxed in ωB97X-D3(BJ), in def2-TZVP with def2-SVP on C and H. So were that path's intermediates, and the reactants' complex and the deepest one where the potential binds them by over 34 kJ/mol, in one whole spin. That functional also gave the harmonic vibrations (by finite differences), the dipoles, the Mayer bond orders and the Hirshfeld charges, whose free atoms are spherical, spin-restricted Hartree–Fock ones.", "energies": "Single points on those structures in def2-TZVPD, with no counterpoise correction. ωB97M-V is the main method, and each molecule has the spin that is lowest in it. Open shells are unrestricted, and so is a singlet saddle, pair's complex or molecule with a partly filled d shell, where ωB97X-D3(BJ) finds that lower. Those states were tested for stability only in that functional, from which the others start. The d⁰ molecules of Cr, Ru and Os were tested too, unless a doubt says otherwise, but are taken as open shells only where all four functionals prefer that by 8 kJ/mol or more, since exact exchange favours it. Other singlet molecules are restricted and untested. r²SCAN has no exact exchange, and usually puts barriers too low. Spin–orbit coupling is left out, but for the levels of free O, OH and halogen atoms, which are from separate first-order PBE0 runs in our DFT code.", "thermal_terms": "Ideal gases at 1 bar, of rigid rotors with unscaled harmonic vibrations, each in one conformer. The entropy of modes under about 100 cm⁻¹ is damped by Grimme's formula. All the methods share these terms.", "rates": "Transition-state theory from the free reactants over each saddle, with Eckart's tunnelling. That is in series with their meeting, as hard spheres 5 Å across, and with the products' parting, by detailed balance with such a meeting (or for a single product, with its falling apart at kT/h). They're forward rates, in the limit of high pressure, with any complex in a steady state. An error of 10 kJ/mol changes one eightfold at 300 °C. The shared entropies' error can be tenfold too, and isn't in the spread."}, "known_errors": ["Against measurements on small molecules, ωB97M-V missed three of our five marks. Its reaction enthalpies are off by 7 kJ/mol on average (8%) in 27 cases with no transition metal, which passed, and by 20 (24%) in 14 with one, which missed. Its 16 rates of abstraction are off threefold on average, which passed. Its 12 other rates are off twentyfold, and their changes between like cases by 106%, which missed. The worst are its only two of transition metals: Ti(NMe2)4 with NH3 is ten million times too slow, for no known reason, and Fe(CO)4 with H2, which changes spin, 20,000 times too fast. Its 20 activation energies are off by 7 kJ/mol (42%), which missed. In that order CCSD(T), which lacks that Ti case, is off by 6%, 16%, elevenfold, eightfold and 21%. Four more cases have no calculated rate. Nearly all the rates are of silanes and germanes, and none is of Mo, W, Ru, Rh or Ir, nor of an exchange between centres, a silylation, an addition to an oxo or a transfer of O.", "In 47 random cases with a rate, most of them small, a separate search from other random starts gave one over ten times higher in 1 (2%), by 300,000 times, and over ten times lower in 2.", "DFT refines only the potential's lowest saddle for a stage, unless that fails. "], "molecules": {"RhCl(PF3)2": {"spin": "singlet", "charges_e": ["Rh +0.13"], "dipole_D": 2.99, "symmetry_number": 1}, "SiH2Cl2": {"spin": "singlet", "reacting_bonds": ["Si–Cl 2.04 Å, order 1.18"], "charges_e": ["Si +0.35"], "dipole_D": 1.23, "symmetry_number": 2}, "Rh(SiH2Cl)Cl2(PF3)2": {"spin": "singlet", "reacting_bonds": ["Rh–Si 2.32 Å, order 0.83", "Rh–Cl 2.32 Å, order 0.80"], "charges_e": ["Rh +0.15"], "dipole_D": 3.76, "symmetry_number": 1}}, "the_parted_bond_in_the_product": "Si–Cl 2.57 Å, order 0.34", "reaction_enthalpy_at_298_K_kJ_mol": {"ωB97M-V": -43.4, "PW6B95-D3(BJ)": -48.8, "PBE0-D3(BJ)": -51.7, "r²SCAN-D4": -59.3, "range": "15.9 kJ/mol, 31% of their mean size", "signs": "agree"}, "of_which_zero_point_kJ_mol": 4.3, "reaction_entropy_at_298_K_J_mol_K": -181.6, "ωB97M-V_reaction_free_energy_at_1_bar_kJ_mol": {"100 °C": 24.9, "200 °C": 43.6, "300 °C": 62.2, "400 °C": 80.6}, "paths": [{"whole_spin": "singlet", "tries": 128, "path": "The lowest found. A lower one may exist.", "stages": [{"saddle_between": "the reactants' complex and the product, by descents in DFT", "imaginary_mode_cm-1": "93i", "enthalpy_over_the_free_reactants_at_298_K_kJ_mol": {"ωB97M-V": -37.3, "PW6B95-D3(BJ)": -42.4, "PBE0-D3(BJ)": -42.3, "r²SCAN-D4": -43.6, "range": "6.3 kJ/mol, 15% of their mean size", "signs": "agree"}, "of_which_zero_point_kJ_mol": 2.2, "entropy_at_298_K_J_mol_K": -188.8, "parting": ["Si–Cl 2.20 Å, order 0.79"], "forming": ["Rh–Si 2.60 Å, order 0.42", "Rh–Cl 2.37 Å, order 0.55"], "charge_on_the_first_reactants_atoms_e": 0.01, "structure_Å": "Rh 0.00 0.00 0.00; Cl 0.74 1.65 1.47; F 1.34 2.33 -1.70; P 0.01 1.61 -1.42; F -0.90 2.82 -1.11; F -0.43 1.34 -2.89; F -1.09 -2.88 -0.91; P -0.78 -1.44 -1.40; F 0.08 -1.78 -2.65; F -2.12 -1.12 -2.12; Cl -3.46 -1.24 1.22; Si -1.95 0.05 1.72; H -2.00 0.41 3.15; H -2.23 1.25 0.91; Cl -0.30 -1.40 1.89"}], "lowest_complexes_found": [{"what": "the reactants' complex", "enthalpy_over_the_free_reactants_at_298_K_kJ_mol": {"ωB97M-V": -75.5, "PW6B95-D3(BJ)": -71.5, "PBE0-D3(BJ)": -72.8, "r²SCAN-D4": -69.4, "range": "6.1 kJ/mol, 8% of their mean size", "signs": "agree"}, "entropy_at_298_K_J_mol_K": -174.1, "parting": ["Si–Cl 2.12 Å, order 0.91"], "forming": ["Rh–Si 3.63 Å, order 0.00", "Rh–Cl 2.44 Å, order 0.41"], "other_bonds_between_the_two": ["Cl–Si 2.94 Å, order 0.18"], "charge_on_the_first_reactants_atoms_e": -0.09}]}], "rates": {"°C": [100, 200, 300, 400], "log10_rate_constant_cm3_per_molecule_and_s": {"ωB97M-V": [-11.2, -12.2, -12.8, -13.2], "PW6B95-D3(BJ)": [-10.5, -11.6, -12.3, -12.8], "PBE0-D3(BJ)": [-10.5, -11.6, -12.3, -12.8], "r²SCAN-D4": [-10.3, -11.4, -12.2, -12.7], "range": [0.9, 0.8, 0.6, 0.5]}, "ωB97M-V_log10_chance_per_collision": [-1.6, -2.6, -3.3, -3.7], "ωB97M-V_limited_at_300_°C_by": "a saddle", "ωB97M-V_tunnelling_factor_at_the_highest_saddle": [1.0, 1.0, 1.0, 1.0]}, "doubts": ["A single product has to lose its energy in collisions, so at a reactor's low pressure the rate can be far lower, or the product may fall apart in another way.", "Some of these results are doubtful; see the notes after them."], "notes_on_the_results": {"doubts": ["In ωB97X-D3(BJ) Rh(SiH2Cl)Cl2(PF3)2 has a singlet form at least 16 kJ/mol lower, in which a new Cl–Si bond has formed and a ligand has left the Rh, so it may not last.", "Its highest saddle lies below the free reactants in electronic energy, where transition-state theory overstates the rate. No barrier was sought on the way into the complex before it.", "In the product an atom bridges the metal and a Si (Si–Cl 2.57 Å, order 0.34), which its formula doesn't show."]}, "run_times": ["search over shapes, conformers and spins, with the learned potential OrbMol-v2, 3 runs (5 to 15 atoms): 13 to 69 s each on 4 vCPUs (Intel Xeon).", "ωB97X-D3(BJ) relaxations and vibrations, and single points in four functionals, in PySCF (10 atoms): 1,721 s on 16 vCPUs (AMD EPYC).", "ωB97X-D3(BJ) relaxations and vibrations, and single points in four functionals, in PySCF (5 atoms): 66 s on 4 vCPUs (AMD EPYC).", "ωB97X-D3(BJ) relaxations and vibrations, and single points in four functionals, in PySCF (15 atoms): 5,384 s on 32 vCPUs (AMD EPYC).", "search for a reaction's path, with the learned potential OrbMol-v2, 2 runs (15 atoms): 302 to 361 s each on 16 vCPUs (AMD EPYC).", "ωB97X-D3(BJ) saddle search and vibrations, and single points in four functionals, in PySCF (15 atoms): 6,750 s on 32 vCPUs (AMD EPYC).", "ωB97X-D3(BJ) relaxation of a complex, its vibrations, and single points in four functionals, in PySCF (15 atoms): 2,577 s on 32 vCPUs (AMD EPYC)."]}